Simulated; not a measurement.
{"material": "Fm-3m ZrB₁₂(111) on P-1 CaGe₂O₅(010)", "family": "metals on semiconductors and insulators", "design": {"substrate": "CaGe2O5", "film": "ZrB12", "fit": 1}, "method": "One abrupt interface between two stoichiometric slabs in vacuum, at 0 K, with the film strained to the substrate. Indices are on the axes of each space group's standard setting. Each crystal was relaxed beforehand in r²SCAN+rVV10 in VASP. The learned potential PET-MAD ranked its faces and endings, and with D3 chose the arrangement, and but for magnetic metals and some other magnets set the film's thinning and inner displacements and each slab's far face, which DFT holds as they are. r²SCAN+rVV10 in our DFT code (PAW, 480 eV, dipole correction) relaxed up to 6 Å on each side of the interface, and the same atoms of each slab alone, for up to three pairs of endings. The values are those of the pair with the highest work of separation less the cost of its two cuts, which is the potential's less what the bare slabs gain in DFT. Band edges are those of the unstrained bulk crystals in HSE06, plus any spin–orbit shift from r²SCAN in VASP, lined up by the atoms' potentials in each slab's middle, and followed to the interface along any field there.", "check_against_measurements": {"summary": "The barriers were compared with published measurements on 249 pairs, whatever face was measured and with a pair's two barriers related by its measured gap, and were 0.45 eV off for electrons and 0.53 for holes (root mean square), with the largest misses on wide gaps. Their differences between two substrates under one metal beat predicting none, though for electrons only narrowly without the gaps of over 5 eV, but those between two metals on one substrate didn't: they were 0.44 eV off against 0.38, though 70% of those measured at 0.2 eV or more had the right sign. The works were compared with those of 62 pairs, mostly from liquid drops on ceramics or glass and then raised by 28% (the median by which the solid metals' calculated surface energies exceed their liquids' measured surface tensions), and were 0.76 J/m² too high on average, most of all on nitrides, SiC and diamond, and their differences were worse than predicting none (1.04 against 0.54 J/m²). The dipole is unchecked. Where two metals' barriers were calculated to differ by 0.65 eV or more, the measured difference was typically a third of that, so a ranking of metals is the calculation's, and may not hold in real contacts. The 25 electron barriers that were calculated at 0.6 eV or less, with 1.5 eV or more for holes, were 0.5 eV too low on average. About a fifth of the library was added after this comparison: most of its magnets, ordered alloys and semimetals, every crystal of over 24 atoms, and those with Pr, Nd or a noble gas. Eleven electron barriers with those metals, seven of them Cr's, were then 0.77 eV off, or 0.43 without Cr on BN, which was 2.2 eV too low. Three more were stopped unfinished.", "properties": {"electron barrier": {"bar": "missed, with an error in a change of substrate of 0.63 eV, against a bar of 0.40 and 1.31 for predicting no change", "least_change_taken_as_resolved": "0.65 eV"}, "hole barrier": {"bar": "missed, with an error in a change of substrate of 0.80 eV, against a bar of 0.40 and 1.71 for predicting no change", "least_change_taken_as_resolved": "0.8 eV"}}, "failed": {"a barrier's change between two metals on one substrate": "an error of 0.44 eV, against a bar of 0.40 and 0.38 for predicting no change", "work of separation": "an error in a change of 1.04 J/m², against a bar of 0.45 and 0.54 for predicting no change"}}, "known_limit": "Against measurements of liquid metals on crystals with a gap, this method's works of separation did worse than predicting no change. They are those of ideal, clean faces, and can be many times the measured ones, above all on diamond, SiC and nitrides.", "warnings": ["Nothing tests how far the two crystals would react in time, or whether this interface could be grown. Other faces, endings or oxygen contents can give very different values."], "caution": "Some of these results are doubtful; see the notes after them.", "substrate": {"formula": "CaGe2O5", "space_group": "P-1", "lattice_lengths_A": [5.413, 5.526, 6.858], "face": "(010)", "cells_in_the_ending": 1, "outer_planes_before_relaxing": "O, CaGeO at 1.6 Å, O at 2.0 Å, O₂ at 2.7 Å (the cut goes through a plane of CaGeO₂, and leaves it partly filled, with O)", "on_the_relaxed_bare_face": "each element's outermost atom lies at a depth of 0.0 Å for O, 1.1 Å for Ca and 1.2 Å for Ge", "hse06_gap_eV": 4.67, "r2scan_rvv10_gap_without_spin_orbit_coupling_eV": 3.48, "spin_orbit_coupling_included": true, "bare_ionisation_energy_eV": 8.84, "bare_electron_affinity_eV": 4.17}, "film": {"formula": "ZrB12", "space_group": "Fm-3m", "lattice_lengths_A": [7.388, 7.388, 7.388], "face": "(111)", "cells_in_the_ending": 1, "outer_planes_before_relaxing": "B₆, B₃ at 1.4 Å, Zr at 2.1 Å, B₃ at 2.8 Å", "on_the_relaxed_bare_face": "each element's outermost atom lies at a depth of 0.0 Å for B and 2.3 Å for Zr", "note": "The lattice lengths are the unstrained crystal's, and the bare levels the strained film's.", "bare_work_function_eV": 6.19}, "fit": "3 cells of ZrB₁₂(111) on 2 of CaGe₂O₅(010), with [10-1] along [100], in 72.7 Å² and 245 atoms; the film is strained by +3.6% and −1.1% in the plane and −0.1% along its normal", "values": {"electron_barrier_eV": 0.82, "hole_barrier_eV": 3.85, "work_of_separation_J_per_m2": 1.67, "shortest_distance_across_A": 1.43, "interface_dipole_eV": 1.2}, "standard_errors": {}, "definitions": {"electron_barrier_eV": "The substrate's conduction edge less the Fermi level.", "hole_barrier_eV": "The Fermi level less the substrate's valence edge.", "work_of_separation_J_per_m2": "The energy to part the interface into two relaxed slabs, with the film still strained.", "shortest_distance_across_A": "The shortest distance between an atom of the substrate and one of the film.", "interface_dipole_eV": "How far joining raises the film's levels against the substrate's, from where a common vacuum level puts them."}, "search": ["the learned potential PET-MAD, with D3's dispersion, relaxed 32 placings of 2 pairs of endings, and has a work of separation of 1.66 J/m² for this one", "CaGe₂O₅ ends, before relaxing and in one cell of its face, in O, CaGeO at 1.6 Å, O at 2.0 Å, O₂ at 2.7 Å (the cut goes through a plane of CaGeO₂, and leaves it partly filled, with O)", "ZrB₁₂ ends, before relaxing and in one cell of its face, in B₆, B₃ at 1.4 Å, Zr at 2.1 Å, B₃ at 2.8 Å"], "other_endings": ["in the same DFT with ZrB₁₂ ending in B₃, Zr at 0.7 Å, B₃ at 1.4 Å, B₆ at 2.8 Å, which ranks 0.66 J/m² behind: electron barrier 0.33 eV, hole barrier 4.34 eV, dipole +0.81 eV and work of separation 1.08 J/m², with a bare work function of 5.31 eV for ZrB₁₂ and B–O nearest across (its joined cell's furthest atom, of O, moved 0.64 Å; less sure, for charge in r²SCAN's own bands)"], "bonding": "shortest distance across 1.43 Å (B–O, the film's atom first); contacts within 1.17 times their covalent radii and 0.7 Å of both atoms' shortest: B–O 5.5 per nm² at 1.43–1.55 Å, B–Ge 1.4 per nm² at 2.12 Å, B–Ca 8.3 per nm² at 2.59–2.96 Å", "structure": {"cell_A": [[5.413, 0.0, 0.0], [-2.615, 13.427, 0.0], [0.0, 0.0, 46.08]], "symbols": "O Ca Ge O O O O Ge Ge O O O O Ge Ca O O Ca Ge O O O O Ge Ge O O O O Ge Ca O O Ca Ge O O O O Ge Ge O O O O Ge Ca O O Ca Ge O O O O Ge Ge O O O O Ge Ca O O Ca Ge O O O O Ge Ge O O O O Ge Ca O O Ca Ge O O O O Ge Ge O O O O Ge Ca O O Ca Ge O O O O Ge Ge O O O O Ge Ca O O Ca Ge O O O O Ge Ge O O O O Ge Ca O B B B Zr B B B B B B B B B B B B Zr B B B B B B B B B B B B Zr B B B B B B B B B B B B Zr B B B B B B B B B B B B Zr B B B B B B B B B B B B Zr B B B B B B B B B B B B Zr B B B B B B B B B B B B Zr B B B B B B B B B B B B Zr B B B B B B B B B", "substrate_atoms": 128, "positions_from_the_learned_potential_A": [[2.94, 3.0, 6.59], [2.66, 1.07, 7.73], [3.4, 4.18, 7.73], [-0.59, 5.29, 7.72], [2.25, 5.44, 8.21], [3.71, 2.98, 9.06], [4.62, 0.6, 8.78], [0.63, 5.43, 9.11], [-0.19, 2.08, 9.58], [0.8, 3.57, 9.46], [1.56, 1.28, 9.93], [-0.86, 5.52, 10.5], [1.69, 5.6, 10.85], [3.17, 6.54, 10.9], [2.56, 3.34, 10.96], [4.52, 1.82, 11.22], [2.19, 0.34, 12.56], [0.14, 5.71, 12.75], [-0.39, 2.42, 12.76], [1.08, 3.38, 12.77], [3.76, 3.58, 13.17], [5.2, 1.02, 13.79], [2.03, 5.36, 13.99], [2.18, 3.58, 14.34], [1.48, 0.22, 14.34], [2.32, 1.8, 14.69], [-0.85, 6.14, 14.89], [0.6, 3.58, 15.51], [3.27, 3.78, 15.91], [-0.67, 4.74, 15.93], [4.21, 1.45, 15.94], [0.76, 0.1, 16.13], [-0.21, 5.27, 17.53], [1.76, 3.92, 17.72], [1.23, 0.63, 17.73], [2.7, 1.59, 17.75], [-0.04, 1.79, 18.14], [2.81, 5.95, 18.77], [3.65, 3.57, 18.96], [3.79, 1.79, 19.31], [-0.92, 5.15, 19.31], [3.94, 0.01, 19.66], [0.77, 4.35, 19.86], [2.21, 1.79, 20.48], [4.88, 1.99, 20.88], [0.94, 2.95, 20.9], [1.82, 6.38, 20.91], [3.78, 5.05, 21.14], [1.47, 3.48, 22.49], [3.37, 2.05, 22.76], [4.22, 5.57, 22.75], [0.31, 6.51, 22.72], [2.9, 6.7, 23.15], [4.42, 4.15, 23.78], [-0.2, 1.84, 24.07], [5.21, 0.02, 24.49], [0.76, 3.33, 24.15], [1.42, 4.87, 24.77], [2.27, 2.54, 24.98], [3.57, 0.06, 25.36], [1.01, 0.1, 25.8], [2.38, 1.17, 26.16], [3.4, 4.64, 25.97], [4.95, 2.14, 26.99], [-1.08, 9.71, 6.59], [-1.35, 7.78, 7.73], [-0.61, 10.89, 7.73], [0.8, 12.01, 7.72], [-1.76, 12.16, 8.21], [-0.31, 9.7, 9.06], [0.6, 7.32, 8.78], [2.03, 12.14, 9.11], [1.21, 8.79, 9.58], [2.2, 10.28, 9.46], [2.96, 8.0, 9.93], [0.54, 12.23, 10.5], [-2.33, 12.31, 10.85], [-0.84, 13.25, 10.9], [-1.46, 10.05, 10.96], [0.51, 8.53, 11.22], [3.59, 7.06, 12.56], [1.54, 12.42, 12.75], [1.01, 9.13, 12.76], [2.48, 10.09, 12.77], [-0.26, 10.29, 13.17], [1.19, 7.74, 13.79], [-1.98, 12.07, 13.99], [-1.84, 10.29, 14.34], [2.87, 6.94, 14.34], [3.72, 8.51, 14.69], [0.55, 12.85, 14.89], [1.99, 10.29, 15.51], [-0.75, 10.5, 15.91], [0.72, 11.45, 15.93], [0.2, 8.17, 15.94], [2.16, 6.81, 16.13], [1.19, 11.98, 17.53], [3.16, 10.63, 17.72], [2.63, 7.34, 17.73], [-1.31, 8.3, 17.75], [1.36, 8.5, 18.14], [-1.21, 12.66, 18.77], [-0.36, 10.28, 18.96], [-0.22, 8.5, 19.31], [0.48, 11.86, 19.31], [-0.08, 6.72, 19.66], [2.17, 11.06, 19.86], [3.61, 8.5, 20.48], [0.87, 8.71, 20.88], [2.34, 9.66, 20.9], [-2.2, 13.09, 20.91], [-0.23, 11.73, 21.1], [2.86, 10.2, 22.48], [-0.62, 8.81, 22.68], [0.17, 12.31, 22.71], [1.67, 13.22, 22.79], [-1.17, 13.35, 23.11], [0.38, 10.84, 23.69], [1.17, 8.55, 24.16], [1.3, 6.67, 24.36], [2.1, 10.08, 24.1], [2.67, 11.57, 24.85], [-1.72, 9.28, 24.86], [-0.39, 6.6, 25.2], [2.41, 6.86, 25.85], [3.88, 7.79, 25.75], [-0.6, 11.46, 25.81], [-0.59, 8.33, 27.2], [1.8, 12.86, 39.49], [1.0, 11.47, 39.48], [0.19, 12.86, 39.49], [-1.76, 10.82, 38.7], [2.81, 13.35, 38.27], [0.91, 1.42, 38.27], [-0.84, 13.34, 38.27], [2.73, 0.4, 36.81], [4.47, 0.4, 36.81], [-0.82, 12.31, 36.81], [0.05, 10.87, 36.82], [2.78, 12.31, 36.8], [1.88, 10.87, 36.81], [1.8, 0.9, 35.36], [-1.72, 12.8, 35.35], [-0.01, 0.9, 35.36], [0.97, 12.31, 34.69], [2.69, 1.37, 34.0], [-1.74, 11.84, 34.0], [4.52, 1.36, 34.0], [0.1, 10.82, 32.55], [1.82, 10.82, 32.55], [4.51, 0.35, 32.55], [2.77, 12.34, 32.56], [2.69, 0.35, 32.55], [-0.82, 12.34, 32.55], [-0.8, 11.28, 31.12], [3.58, 0.87, 31.13], [2.82, 11.31, 31.11], [1.1, 0.2, 30.21], [0.13, 11.7, 29.76], [0.97, 13.26, 29.83], [1.97, 11.87, 29.73], [2.89, 12.02, 28.23], [-0.83, 12.07, 28.3], [1.91, 1.6, 28.22], [2.75, 0.08, 28.32], [0.11, 1.51, 28.14], [1.98, 13.39, 28.46], [1.73, 3.91, 39.49], [0.94, 2.52, 39.48], [0.13, 3.91, 39.49], [3.59, 1.87, 38.7], [2.75, 4.4, 38.27], [3.64, 5.89, 38.27], [4.52, 4.39, 38.27], [0.06, 4.87, 36.81], [1.79, 4.88, 36.81], [4.53, 3.36, 36.81], [-0.01, 1.91, 36.82], [2.72, 3.36, 36.8], [1.82, 1.92, 36.81], [-0.87, 5.37, 35.36], [3.63, 3.85, 35.35], [2.72, 5.37, 35.36], [0.91, 3.36, 34.69], [0.02, 5.84, 34.0], [3.61, 2.88, 34.0], [1.84, 5.84, 34.0], [0.04, 1.87, 32.55], [1.76, 1.87, 32.55], [1.83, 4.83, 32.55], [2.71, 3.39, 32.56], [0.01, 4.83, 32.55], [4.53, 3.39, 32.55], [4.47, 2.4, 31.06], [0.95, 5.31, 31.14], [2.67, 2.37, 31.07], [3.69, 4.87, 30.59], [-0.12, 2.9, 29.59], [0.86, 4.31, 29.82], [1.82, 2.85, 29.62], [2.75, 3.14, 28.12], [4.45, 3.09, 27.95], [-0.96, 5.99, 28.4], [-0.06, 4.52, 28.43], [2.78, 6.05, 28.47], [1.89, 4.55, 28.47], [-0.94, 8.39, 39.49], [3.67, 7.0, 39.48], [2.87, 8.38, 39.49], [0.92, 6.34, 38.7], [0.07, 8.88, 38.27], [0.97, 10.37, 38.27], [1.84, 8.86, 38.27], [2.79, 9.35, 36.81], [-0.88, 9.35, 36.81], [1.85, 7.83, 36.81], [2.73, 6.39, 36.82], [0.04, 7.84, 36.8], [-0.86, 6.4, 36.81], [1.87, 9.85, 35.36], [0.95, 8.33, 35.35], [0.05, 9.85, 35.36], [3.65, 7.84, 34.69], [2.75, 10.32, 34.0], [0.94, 7.36, 34.0], [-0.83, 10.31, 34.0], [2.77, 6.34, 32.55], [-0.91, 6.35, 32.55], [-0.84, 9.3, 32.55], [0.03, 7.86, 32.56], [2.75, 9.3, 32.55], [1.85, 7.87, 32.55], [1.83, 6.86, 31.1], [-1.71, 9.77, 31.11], [0.02, 6.81, 31.11], [0.8, 9.28, 30.52], [2.7, 7.41, 29.71], [-1.63, 8.76, 29.75], [-0.85, 7.22, 29.71], [0.12, 7.29, 28.09], [1.78, 7.52, 28.21], [1.79, 10.56, 28.39], [2.55, 9.0, 28.53], [0.1, 10.62, 28.33], [-0.96, 9.32, 28.25]], "relaxed_positions_A": [[2.94, 3.0, 6.59], [2.66, 1.07, 7.73], [3.4, 4.18, 7.73], [-0.59, 5.29, 7.72], [2.25, 5.44, 8.21], [3.71, 2.98, 9.06], [4.62, 0.6, 8.78], [0.63, 5.43, 9.11], [-0.19, 2.08, 9.58], [0.8, 3.57, 9.46], [1.56, 1.28, 9.93], [-0.86, 5.52, 10.5], [1.69, 5.6, 10.85], [3.17, 6.54, 10.9], [2.56, 3.34, 10.96], [4.52, 1.82, 11.22], [2.19, 0.34, 12.56], [0.14, 5.71, 12.75], [-0.39, 2.42, 12.76], [1.08, 3.38, 12.77], [3.76, 3.58, 13.17], [5.2, 1.02, 13.79], [2.03, 5.36, 13.99], [2.18, 3.58, 14.34], [1.48, 0.22, 14.34], [2.32, 1.8, 14.69], [-0.85, 6.14, 14.89], [0.6, 3.58, 15.51], [3.27, 3.78, 15.91], [-0.67, 4.74, 15.93], [4.21, 1.45, 15.94], [0.76, 0.1, 16.13], [-0.21, 5.27, 17.53], [1.76, 3.92, 17.72], [1.23, 0.63, 17.73], [2.7, 1.59, 17.75], [-0.04, 1.79, 18.14], [2.81, 5.95, 18.77], [3.65, 3.57, 18.96], [3.79, 1.79, 19.31], [-0.92, 5.15, 19.31], [3.94, 0.01, 19.66], [0.77, 4.35, 19.86], [2.21, 1.79, 20.48], [4.88, 1.99, 20.88], [0.94, 2.95, 20.9], [1.82, 6.38, 20.91], [3.79, 5.06, 21.11], [1.47, 3.48, 22.48], [3.33, 2.02, 22.8], [4.2, 5.57, 22.75], [0.29, 6.51, 22.7], [2.87, 6.69, 23.1], [4.4, 4.14, 23.75], [-0.21, 1.84, 24.05], [5.19, 0.03, 24.48], [0.75, 3.33, 24.15], [1.4, 4.88, 24.74], [2.25, 2.56, 24.97], [3.53, 0.07, 25.29], [1.01, 0.11, 25.77], [2.39, 1.19, 26.17], [3.35, 4.65, 25.97], [4.85, 2.11, 26.95], [-1.08, 9.71, 6.59], [-1.35, 7.78, 7.73], [-0.61, 10.89, 7.73], [0.8, 12.01, 7.72], [-1.76, 12.16, 8.21], [-0.31, 9.7, 9.06], [0.6, 7.32, 8.78], [2.03, 12.14, 9.11], [1.21, 8.79, 9.58], [2.2, 10.28, 9.46], [2.96, 8.0, 9.93], [0.54, 12.23, 10.5], [-2.33, 12.31, 10.85], [-0.84, 13.25, 10.9], [-1.46, 10.05, 10.96], [0.51, 8.53, 11.22], [3.59, 7.06, 12.56], [1.54, 12.42, 12.75], [1.01, 9.13, 12.76], [2.48, 10.09, 12.77], [-0.26, 10.29, 13.17], [1.19, 7.74, 13.79], [-1.98, 12.07, 13.99], [-1.84, 10.29, 14.34], [2.87, 6.94, 14.34], [3.72, 8.51, 14.69], [0.55, 12.85, 14.89], [1.99, 10.29, 15.51], [-0.75, 10.5, 15.91], [0.72, 11.45, 15.93], [0.2, 8.17, 15.94], [2.16, 6.81, 16.13], [1.19, 11.98, 17.53], [3.16, 10.63, 17.72], [2.63, 7.34, 17.73], [-1.31, 8.3, 17.75], [1.36, 8.5, 18.14], [-1.21, 12.66, 18.77], [-0.36, 10.28, 18.96], [-0.22, 8.5, 19.31], [0.48, 11.86, 19.31], [-0.08, 6.72, 19.66], [2.17, 11.06, 19.86], [3.61, 8.5, 20.48], [0.87, 8.71, 20.88], [2.34, 9.66, 20.9], [-2.2, 13.09, 20.91], [-0.21, 11.73, 21.08], [2.87, 10.18, 22.48], [-0.63, 8.79, 22.71], [0.19, 12.31, 22.69], [1.71, 13.2, 22.76], [-1.12, 13.39, 23.05], [0.38, 10.83, 23.67], [1.17, 8.56, 24.14], [1.28, 6.68, 24.35], [2.12, 10.07, 24.11], [2.69, 11.58, 24.82], [-1.73, 9.28, 24.87], [-0.42, 6.64, 25.16], [2.41, 6.84, 25.8], [3.86, 7.8, 25.81], [-0.59, 11.48, 25.78], [-0.54, 8.37, 27.19], [1.81, 12.93, 39.5], [1.01, 11.54, 39.48], [0.21, 12.92, 39.5], [-1.74, 10.88, 38.71], [2.82, 13.41, 38.27], [0.92, 1.48, 38.28], [-0.82, 13.4, 38.28], [2.75, 0.46, 36.81], [4.48, 0.47, 36.81], [-0.81, 12.37, 36.82], [0.07, 10.93, 36.82], [2.79, 12.38, 36.81], [1.9, 10.94, 36.82], [1.82, 0.96, 35.37], [-1.71, 12.86, 35.36], [0.0, 0.96, 35.37], [0.99, 12.38, 34.69], [2.71, 1.43, 34.01], [-1.72, 11.9, 34.01], [4.53, 1.42, 34.01], [0.11, 10.88, 32.56], [1.84, 10.89, 32.56], [4.52, 0.41, 32.56], [2.78, 12.4, 32.56], [2.7, 0.42, 32.56], [-0.81, 12.41, 32.56], [-0.81, 11.38, 31.12], [3.6, 0.93, 31.13], [2.81, 11.39, 31.1], [0.82, 0.37, 30.3], [0.07, 11.83, 29.74], [1.0, 13.32, 29.84], [1.95, 11.91, 29.7], [2.83, 11.99, 28.19], [-0.89, 12.06, 28.29], [1.87, 1.59, 28.19], [2.68, 0.06, 28.38], [0.13, 1.41, 27.99], [1.96, 13.41, 28.47], [1.75, 3.98, 39.5], [0.95, 2.59, 39.48], [0.14, 3.97, 39.5], [3.61, 1.93, 38.71], [2.76, 4.46, 38.27], [3.66, 5.96, 38.28], [4.53, 4.45, 38.28], [0.07, 4.94, 36.81], [1.81, 4.94, 36.81], [4.54, 3.42, 36.82], [0.01, 1.98, 36.82], [2.73, 3.42, 36.81], [1.84, 1.98, 36.82], [-0.86, 5.44, 35.37], [3.65, 3.91, 35.36], [2.74, 5.44, 35.37], [0.93, 3.42, 34.69], [0.03, 5.91, 34.01], [3.63, 2.95, 34.01], [1.86, 5.9, 34.01], [0.05, 1.93, 32.56], [1.78, 1.93, 32.56], [1.85, 4.89, 32.56], [2.72, 3.45, 32.56], [0.03, 4.89, 32.56], [4.54, 3.45, 32.56], [4.51, 2.45, 31.07], [0.94, 5.37, 31.15], [2.69, 2.45, 31.08], [3.74, 4.91, 30.55], [-0.1, 2.95, 29.61], [0.81, 4.38, 29.84], [1.84, 2.93, 29.64], [2.75, 3.16, 28.19], [4.44, 3.07, 27.94], [-0.95, 6.01, 28.36], [-0.05, 4.52, 28.41], [2.79, 6.06, 28.47], [1.9, 4.58, 28.52], [-0.93, 8.45, 39.5], [3.69, 7.06, 39.48], [2.88, 8.45, 39.5], [0.93, 6.41, 38.71], [0.09, 8.94, 38.27], [0.98, 10.43, 38.28], [1.86, 8.93, 38.28], [2.81, 9.41, 36.81], [-0.87, 9.42, 36.81], [1.87, 7.9, 36.82], [2.74, 6.45, 36.82], [0.06, 7.9, 36.81], [-0.84, 6.46, 36.82], [1.88, 9.91, 35.37], [0.97, 8.39, 35.36], [0.06, 9.91, 35.37], [3.66, 7.9, 34.69], [2.77, 10.38, 34.01], [0.95, 7.42, 34.01], [-0.82, 10.38, 34.01], [2.79, 6.41, 32.56], [-0.9, 6.41, 32.56], [-0.83, 9.36, 32.56], [0.05, 7.92, 32.56], [2.76, 9.37, 32.56], [1.87, 7.93, 32.56], [1.85, 6.9, 31.11], [-1.71, 9.85, 31.11], [0.04, 6.88, 31.11], [0.87, 9.19, 30.41], [2.74, 7.39, 29.72], [-1.64, 8.81, 29.77], [-0.83, 7.29, 29.71], [0.15, 7.34, 28.12], [1.81, 7.59, 28.25], [1.75, 10.57, 28.39], [2.59, 9.08, 28.46], [0.09, 10.64, 28.38], [-0.97, 9.34, 28.24]], "largest_force_eV_per_A": 0.094}, "notes_on_the_results": {"warnings": ["CaGe₂O₅'s bare levels, and so the dipole, are those of its partly filled plane, and may be far from a real surface's. So may the line-up, where the crystals hardly bond.", "The joined cell has rearranged, moving an atom of O in CaGe₂O₅ by 1.9 Å, and another search could end elsewhere.", "The crystals have begun to react or mix, and the values include that. These atoms have lost at least half of their shortest bonds to their own crystal, and are bonded to the other: 1 O of CaGe₂O₅ (from Ge to B)."]}, "run_times": ["structure search with the learned potential PET-MAD and D3 (245 atoms): 1,020 s on 16 vCPUs (AMD EPYC).", "r²SCAN+rVV10 potentials and edges of a bulk crystal in our DFT code (16 atoms): 7 s on 16 vCPUs (AMD EPYC).", "HSE06 band edges of a bulk crystal in our DFT code (16 atoms): 16 s on 16 vCPUs (AMD EPYC).", "r²SCAN+rVV10 relaxation of a slab in our DFT code, 5 runs (117 to 245 atoms): 169 to 2,093 s each on 16 vCPUs (Intel Xeon).", "r²SCAN+rVV10 single point of a slab in our DFT code, 2 runs (245 atoms): 314 to 492 s each on 60 vCPUs (Intel Xeon).", "r²SCAN+rVV10 single point of a slab in our DFT code, 3 runs (117 to 128 atoms): 52 to 348 s each on 16 vCPUs (AMD EPYC, Intel Xeon)."]}